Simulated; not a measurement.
{"material": "Fm-3m LiF(100) on R3m InSe(0001)", "family": "junctions of semiconductors and insulators", "design": {"substrate": "InSe R3m", "film": "LiF", "fit": 1}, "method": "One abrupt interface between two stoichiometric slabs in vacuum, at 0 K, with the film strained to the substrate. Indices are on the axes of each space group's standard setting. Each crystal was relaxed beforehand in r²SCAN+rVV10 in VASP. The learned potential PET-MAD ranked its faces and endings, and with D3 chose the arrangement, and but for magnetic metals and some other magnets set the film's thinning and inner displacements and each slab's far face, which DFT holds as they are. r²SCAN+rVV10 in our DFT code (PAW, 480 eV, dipole correction) relaxed up to 6 Å on each side of the interface, and the same atoms of each slab alone, for up to three pairs of endings. The values are those of the pair with the highest work of separation less the cost of its two cuts, which is the potential's less what the bare slabs gain in DFT. Band edges are those of the unstrained bulk crystals in HSE06, plus any spin–orbit shift from r²SCAN in VASP, lined up by the atoms' potentials in each slab's middle, and followed to the interface along any field there.", "check_against_measurements": {"summary": "The valence offsets were compared with published measurements on 103 pairs, whatever face was measured, and the conduction offsets on 40, many of them derived from measured gaps. They were 0.91 and 0.93 eV off (root mean square). Half of the valence offsets were within 0.38 eV, but 19 missed by over 1 eV, and the worst by 3.9 eV. Sorted afterwards, those with a face that is said to be made neutral by a partly filled plane, or with a warning of a field, did no better than predicting no change, and those with a gap of over 6 eV were about 1.2 eV off. The work and the dipole are unchecked. About a fifth of the library was added after this comparison: most of its magnets, ordered alloys and semimetals, every crystal of over 24 atoms, and those with Pr, Nd or a noble gas.", "properties": {"valence offset": {"bar": "missed, with a mean error in a change of 0.92 eV, against a bar of 0.35 and 1.76 for predicting no change", "least_change_taken_as_resolved": "0.95 eV"}, "conduction offset": {"bar": "missed, with a mean error in a change of 0.70 eV, against a bar of 0.35 and 1.42 for predicting no change", "least_change_taken_as_resolved": "0.95 eV"}}}, "known_limit": "Our DFT code often warns that a k-mesh, which is shifted off Γ, lacks the crystal's symmetry. For 107 bulk crystals with that warning, the HSE06 gaps were within 0.1 eV of VASP's. Its effect on the slabs is untested.", "warnings": ["Nothing tests how far the two crystals would react in time, or whether this interface could be grown. Other faces, endings or oxygen contents can give very different values."], "substrate": {"formula": "InSe", "space_group": "R3m", "lattice_lengths_A": [4.022, 4.022, 25.297], "face": "(0001)", "cells_in_the_ending": 1, "outer_planes_before_relaxing": "Se, In at 1.3 Å", "on_the_relaxed_bare_face": "each element's outermost atom lies at a depth of 0.0 Å for Se and 1.3 Å for In", "hse06_gap_eV": 1.12, "r2scan_rvv10_gap_without_spin_orbit_coupling_eV": 0.8, "spin_orbit_coupling_included": true, "bare_ionisation_energy_eV": 5.68, "bare_electron_affinity_eV": 4.55}, "film": {"formula": "LiF", "space_group": "Fm-3m", "lattice_lengths_A": [3.966, 3.966, 3.966], "face": "(100)", "cells_in_the_ending": 1, "outer_planes_before_relaxing": "LiF, LiF at 2.0 Å", "on_the_relaxed_bare_face": "each element's outermost atom lies at a depth of 0.0 Å for F and 0.1 Å for Li", "note": "The lattice lengths are the unstrained crystal's, and the bare levels the strained film's.", "hse06_gap_eV": 11.85, "r2scan_rvv10_gap_without_spin_orbit_coupling_eV": 10.43, "spin_orbit_coupling_included": false, "bare_ionisation_energy_eV": 9.31, "bare_electron_affinity_eV": -2.54}, "fit": "9 cells of LiF(100) on 5 of InSe(0001), with [001] along [1-210], in 70.0 Å² and 222 atoms; the film is strained by +1.4% and −2.4% in the plane and +0.6% along its normal", "values": {"valence_offset_eV": -3.44, "conduction_offset_eV": 7.28, "work_of_separation_J_per_m2": 0.2, "shortest_distance_across_A": 3.1, "interface_dipole_eV": 0.19, "alignment": "straddling (type I), with the lower conduction edge in InSe and the higher valence edge in InSe"}, "standard_errors": {}, "definitions": {"valence_offset_eV": "The film's valence edge less the substrate's.", "conduction_offset_eV": "The film's conduction edge less the substrate's.", "work_of_separation_J_per_m2": "The energy to part the interface into two relaxed slabs, with the film still strained.", "shortest_distance_across_A": "The shortest distance between an atom of the substrate and one of the film.", "interface_dipole_eV": "How far joining raises the film's levels against the substrate's, from where a common vacuum level puts them."}, "search": ["the learned potential PET-MAD, with D3's dispersion, relaxed 32 placings, and has a work of separation of 0.31 J/m² for this one", "InSe ends, before relaxing and in one cell of its face, in Se, In at 1.3 Å", "LiF ends, before relaxing and in one cell of its face, in LiF, LiF at 2.0 Å"], "other_endings": [], "bonding": "shortest distance across 3.10 Å (Li–Se, the film's atom first); contacts within 1.17 times their covalent radii and 0.7 Å of both atoms' shortest: none", "structure": {"cell_A": [[4.022, 0.0, 0.0], [-2.011, 17.416, 0.0], [0.0, 0.0, 56.0]], "symbols": "Se In In Se Se In In Se Se In In Se Se In In Se Se In In Se Se In In Se Se In In Se Se In In Se Se In In Se Se In In Se Se In In Se Se In In Se Se In In Se Se In In Se Se In In Se Li F Li F Li F Li F Li F Li F Li F Li F Li F Li F Li F Li F Li F Li F Li F Li F Li F Li F Li F Li F Li F Li F Li F Li F Li F Li F Li F Li F Li F Li F Li F Li F Li F Li F Li F Li F Li F Li F Li F Li F Li F Li F Li F Li F Li F Li F Li F Li F Li F Li F Li F Li F Li F Li F Li F Li F Li F Li F Li F Li F Li F Li F Li F Li F Li F Li F Li F Li F Li F Li F Li F Li F Li F Li F Li F Li F Li F Li F Li F Li F Li F", "substrate_atoms": 60, "positions_from_the_learned_potential_A": [[2.02, 3.49, 7.36], [0.0, 2.33, 8.63], [-0.0, 2.32, 11.43], [4.02, 0.0, 12.7], [-0.0, 2.32, 15.8], [2.01, 1.16, 17.07], [2.01, 1.16, 19.86], [0.0, 2.32, 21.13], [2.01, 1.16, 24.23], [4.02, 0.0, 25.5], [2.01, 3.46, 28.29], [2.01, 1.14, 29.56], [0.0, 6.97, 7.36], [2.02, 5.81, 8.63], [2.01, 5.81, 11.43], [2.01, 3.48, 12.7], [2.01, 5.81, 15.8], [0.0, 4.64, 17.07], [0.0, 4.64, 19.86], [2.01, 5.81, 21.13], [-0.0, 4.64, 24.23], [2.01, 3.48, 25.5], [-0.0, 6.97, 28.3], [0.0, 4.64, 29.54], [2.02, 10.46, 7.36], [0.0, 9.29, 8.63], [0.0, 9.29, 11.43], [0.0, 6.97, 12.7], [-0.0, 9.29, 15.8], [2.01, 8.13, 17.07], [2.01, 8.13, 19.86], [0.0, 9.29, 21.13], [2.01, 8.13, 24.23], [0.0, 6.97, 25.5], [2.01, 10.43, 28.29], [2.01, 8.13, 29.57], [0.0, 13.94, 7.36], [2.02, 12.78, 8.63], [2.01, 12.77, 11.43], [2.01, 10.45, 12.7], [2.01, 12.77, 15.8], [0.0, 11.61, 17.07], [0.0, 11.61, 19.86], [2.01, 12.77, 21.13], [-0.0, 11.61, 24.23], [2.01, 10.45, 25.5], [-0.0, 13.92, 28.3], [-0.0, 11.59, 29.55], [0.0, 0.01, 7.36], [0.0, 16.26, 8.63], [0.0, 16.25, 11.43], [0.0, 13.93, 12.7], [0.0, 16.25, 15.8], [2.01, 15.09, 17.07], [2.01, 15.09, 19.86], [0.0, 16.25, 21.13], [2.01, 15.09, 24.23], [-0.0, 13.93, 25.5], [2.01, 17.4, 28.3], [2.01, 15.09, 29.56], [2.01, 4.69, 48.56], [-0.01, 4.69, 48.64], [-0.0, 4.69, 46.62], [2.0, 4.69, 46.61], [2.0, 4.69, 44.61], [-0.01, 4.69, 44.61], [-0.01, 4.69, 42.61], [2.0, 4.69, 42.61], [2.0, 4.69, 40.62], [-0.01, 4.69, 40.62], [-0.01, 4.69, 38.62], [2.0, 4.69, 38.62], [2.0, 4.69, 36.64], [-0.01, 4.69, 36.63], [-0.01, 4.69, 34.64], [2.0, 4.69, 34.64], [2.02, 4.69, 32.72], [-0.01, 4.69, 32.67], [2.01, 8.56, 48.56], [-0.01, 8.56, 48.64], [-0.0, 8.56, 46.62], [2.0, 8.56, 46.61], [2.0, 8.56, 44.61], [-0.01, 8.56, 44.61], [-0.01, 8.56, 42.61], [2.0, 8.56, 42.61], [2.0, 8.56, 40.62], [-0.01, 8.56, 40.62], [-0.01, 8.56, 38.62], [2.0, 8.56, 38.62], [2.0, 8.57, 36.63], [-0.01, 8.57, 36.62], [-0.01, 8.57, 34.61], [2.0, 8.57, 34.6], [2.01, 8.55, 32.64], [-0.01, 8.56, 32.57], [-0.01, 6.63, 48.56], [2.0, 6.63, 48.64], [2.01, 6.63, 46.62], [-0.01, 6.63, 46.61], [-0.01, 6.63, 44.61], [2.0, 6.63, 44.61], [2.0, 6.63, 42.61], [-0.01, 6.63, 42.61], [-0.01, 6.63, 40.62], [2.0, 6.63, 40.62], [2.0, 6.63, 38.62], [-0.01, 6.63, 38.62], [-0.01, 6.63, 36.63], [2.0, 6.63, 36.62], [2.0, 6.63, 34.63], [-0.01, 6.64, 34.63], [-0.0, 6.62, 32.7], [2.0, 6.61, 32.61], [2.01, 12.43, 48.56], [-0.01, 12.43, 48.64], [-0.0, 12.43, 46.62], [2.0, 12.43, 46.61], [2.0, 12.43, 44.61], [-0.01, 12.43, 44.61], [-0.01, 12.43, 42.61], [2.0, 12.43, 42.61], [2.0, 12.43, 40.62], [-0.01, 12.43, 40.62], [-0.01, 12.43, 38.62], [2.0, 12.43, 38.62], [2.0, 12.43, 36.63], [-0.01, 12.43, 36.63], [-0.01, 12.43, 34.63], [2.0, 12.42, 34.63], [2.01, 12.44, 32.7], [-0.01, 12.45, 32.62], [-0.01, 10.5, 48.56], [2.0, 10.5, 48.64], [2.01, 10.5, 46.62], [-0.01, 10.5, 46.61], [-0.01, 10.5, 44.61], [2.0, 10.5, 44.61], [2.0, 10.5, 42.61], [-0.01, 10.5, 42.61], [-0.01, 10.5, 40.62], [2.0, 10.5, 40.62], [2.0, 10.5, 38.62], [-0.01, 10.5, 38.62], [-0.01, 10.49, 36.63], [2.0, 10.49, 36.62], [2.0, 10.49, 34.61], [-0.01, 10.49, 34.6], [-0.0, 10.5, 32.65], [2.0, 10.51, 32.56], [2.01, 16.3, 48.56], [-0.01, 16.3, 48.64], [-0.0, 16.3, 46.62], [2.0, 16.3, 46.61], [2.0, 16.3, 44.61], [-0.01, 16.3, 44.61], [-0.01, 16.3, 42.61], [2.0, 16.3, 42.61], [2.0, 16.3, 40.62], [-0.01, 16.3, 40.62], [-0.01, 16.3, 38.62], [2.0, 16.3, 38.62], [2.0, 16.31, 36.63], [-0.01, 16.31, 36.62], [-0.02, 16.31, 34.62], [2.01, 16.31, 34.61], [2.01, 16.3, 32.67], [-0.01, 16.3, 32.58], [-0.01, 14.37, 48.56], [2.0, 14.37, 48.64], [2.01, 14.37, 46.62], [-0.01, 14.37, 46.61], [-0.01, 14.37, 44.61], [2.0, 14.37, 44.61], [2.0, 14.37, 42.61], [-0.01, 14.37, 42.61], [-0.01, 14.37, 40.62], [2.0, 14.37, 40.62], [2.0, 14.37, 38.62], [-0.01, 14.37, 38.62], [-0.01, 14.37, 36.63], [2.0, 14.37, 36.63], [2.0, 14.37, 34.64], [-0.01, 14.37, 34.64], [0.0, 14.37, 32.71], [2.0, 14.36, 32.65], [-0.01, 2.76, 48.56], [2.0, 2.76, 48.64], [2.01, 2.76, 46.62], [-0.01, 2.76, 46.61], [-0.01, 2.76, 44.61], [2.0, 2.76, 44.61], [2.0, 2.76, 42.61], [-0.01, 2.76, 42.61], [-0.01, 2.76, 40.62], [2.0, 2.76, 40.62], [2.0, 2.76, 38.62], [-0.01, 2.76, 38.62], [-0.01, 2.75, 36.63], [2.0, 2.75, 36.63], [2.0, 2.75, 34.63], [-0.01, 2.75, 34.63], [-0.0, 2.76, 32.69], [2.0, 2.77, 32.59], [2.01, 0.82, 48.56], [-0.01, 0.82, 48.64], [-0.0, 0.82, 46.62], [2.0, 0.82, 46.61], [2.0, 0.82, 44.61], [-0.01, 0.82, 44.61], [-0.01, 0.82, 42.61], [2.0, 0.82, 42.61], [2.0, 0.82, 40.62], [-0.01, 0.82, 40.62], [-0.01, 0.82, 38.62], [2.0, 0.82, 38.62], [2.0, 0.82, 36.63], [-0.01, 0.82, 36.62], [-0.01, 0.82, 34.62], [2.0, 0.82, 34.6], [2.01, 0.82, 32.65], [-0.01, 0.83, 32.57]], "relaxed_positions_A": [[2.02, 3.49, 7.36], [0.0, 2.33, 8.63], [0.0, 2.32, 11.43], [4.02, 0.0, 12.7], [0.0, 2.32, 15.8], [2.01, 1.16, 17.07], [2.01, 1.16, 19.86], [0.0, 2.32, 21.13], [2.01, 1.16, 24.23], [4.02, 0.0, 25.5], [2.01, 3.47, 28.27], [2.01, 1.15, 29.55], [0.0, 6.97, 7.36], [2.02, 5.81, 8.63], [2.01, 5.81, 11.43], [2.01, 3.48, 12.7], [2.01, 5.81, 15.8], [0.0, 4.64, 17.07], [0.0, 4.64, 19.86], [2.01, 5.81, 21.13], [0.0, 4.64, 24.23], [2.01, 3.48, 25.49], [-0.0, 6.97, 28.28], [0.0, 4.64, 29.53], [2.02, 10.46, 7.36], [0.0, 9.29, 8.63], [0.0, 9.29, 11.43], [0.0, 6.97, 12.7], [0.0, 9.29, 15.8], [2.01, 8.13, 17.07], [2.01, 8.13, 19.86], [0.0, 9.29, 21.13], [2.01, 8.13, 24.23], [-0.0, 6.97, 25.5], [2.01, 10.44, 28.27], [2.01, 8.13, 29.55], [0.0, 13.94, 7.36], [2.02, 12.78, 8.63], [2.01, 12.77, 11.43], [2.01, 10.45, 12.7], [2.01, 12.77, 15.8], [0.0, 11.61, 17.07], [0.0, 11.61, 19.86], [2.01, 12.77, 21.13], [0.0, 11.61, 24.23], [2.01, 10.45, 25.49], [-0.0, 13.93, 28.28], [-0.0, 11.6, 29.54], [0.0, 0.01, 7.36], [0.0, 16.26, 8.63], [0.0, 16.25, 11.43], [0.0, 13.93, 12.7], [0.0, 16.25, 15.8], [2.01, 15.09, 17.07], [2.01, 15.09, 19.86], [0.0, 16.25, 21.13], [2.01, 15.09, 24.23], [-0.0, 13.93, 25.5], [2.01, 17.41, 28.28], [2.01, 15.09, 29.55], [2.01, 4.69, 48.57], [-0.0, 4.69, 48.65], [-0.0, 4.69, 46.63], [2.0, 4.69, 46.62], [2.0, 4.69, 44.62], [-0.01, 4.69, 44.62], [-0.01, 4.69, 42.62], [2.0, 4.69, 42.62], [2.0, 4.69, 40.63], [-0.01, 4.69, 40.63], [-0.01, 4.69, 38.63], [2.0, 4.69, 38.63], [2.0, 4.69, 36.64], [-0.01, 4.69, 36.64], [-0.01, 4.69, 34.64], [2.0, 4.69, 34.66], [2.01, 4.69, 32.7], [-0.01, 4.69, 32.69], [2.01, 8.56, 48.57], [-0.0, 8.56, 48.65], [-0.0, 8.56, 46.63], [2.0, 8.56, 46.62], [2.0, 8.56, 44.62], [-0.01, 8.56, 44.62], [-0.01, 8.56, 42.62], [2.0, 8.56, 42.62], [2.0, 8.56, 40.63], [-0.01, 8.56, 40.63], [-0.01, 8.56, 38.63], [2.0, 8.56, 38.63], [2.0, 8.56, 36.63], [-0.01, 8.57, 36.63], [-0.01, 8.57, 34.61], [2.0, 8.56, 34.62], [2.0, 8.56, 32.63], [-0.01, 8.56, 32.6], [-0.0, 6.63, 48.57], [2.01, 6.63, 48.65], [2.01, 6.63, 46.63], [-0.01, 6.63, 46.62], [-0.01, 6.63, 44.62], [2.0, 6.63, 44.62], [2.0, 6.63, 42.62], [-0.01, 6.63, 42.62], [-0.01, 6.63, 40.63], [2.0, 6.63, 40.63], [2.0, 6.63, 38.63], [-0.01, 6.63, 38.63], [-0.01, 6.63, 36.63], [2.0, 6.63, 36.64], [2.0, 6.63, 34.63], [-0.01, 6.64, 34.65], [-0.01, 6.62, 32.69], [2.0, 6.61, 32.63], [2.01, 12.43, 48.57], [-0.0, 12.43, 48.65], [-0.0, 12.43, 46.63], [2.0, 12.43, 46.62], [2.0, 12.43, 44.62], [-0.01, 12.43, 44.62], [-0.01, 12.43, 42.62], [2.0, 12.43, 42.62], [2.0, 12.43, 40.63], [-0.01, 12.43, 40.63], [-0.01, 12.43, 38.63], [2.0, 12.43, 38.63], [2.0, 12.43, 36.63], [-0.01, 12.43, 36.64], [-0.01, 12.43, 34.63], [2.0, 12.43, 34.65], [2.0, 12.43, 32.69], [-0.01, 12.45, 32.66], [-0.0, 10.5, 48.57], [2.01, 10.5, 48.65], [2.01, 10.5, 46.63], [-0.01, 10.5, 46.62], [-0.01, 10.5, 44.62], [2.0, 10.5, 44.62], [2.0, 10.5, 42.62], [-0.01, 10.5, 42.62], [-0.01, 10.5, 40.63], [2.0, 10.5, 40.63], [2.0, 10.5, 38.63], [-0.01, 10.5, 38.63], [-0.01, 10.5, 36.63], [2.0, 10.49, 36.63], [2.0, 10.49, 34.61], [-0.01, 10.49, 34.63], [-0.01, 10.5, 32.65], [2.0, 10.5, 32.59], [2.01, 16.3, 48.57], [-0.0, 16.3, 48.65], [-0.0, 16.3, 46.63], [2.0, 16.3, 46.62], [2.0, 16.3, 44.62], [-0.01, 16.3, 44.62], [-0.01, 16.3, 42.62], [2.0, 16.3, 42.62], [2.0, 16.3, 40.63], [-0.01, 16.3, 40.63], [-0.01, 16.3, 38.63], [2.0, 16.3, 38.63], [2.0, 16.31, 36.63], [-0.01, 16.31, 36.64], [-0.01, 16.31, 34.62], [2.0, 16.31, 34.64], [2.01, 16.3, 32.66], [-0.01, 16.3, 32.6], [-0.0, 14.37, 48.57], [2.01, 14.37, 48.65], [2.01, 14.37, 46.63], [-0.01, 14.37, 46.62], [-0.01, 14.37, 44.62], [2.0, 14.37, 44.62], [2.0, 14.37, 42.62], [-0.01, 14.37, 42.62], [-0.01, 14.37, 40.63], [2.0, 14.37, 40.63], [2.0, 14.37, 38.63], [-0.01, 14.37, 38.63], [-0.01, 14.37, 36.63], [2.0, 14.37, 36.64], [2.0, 14.37, 34.64], [-0.01, 14.37, 34.66], [-0.0, 14.37, 32.7], [2.0, 14.36, 32.67], [-0.0, 2.76, 48.57], [2.01, 2.76, 48.65], [2.01, 2.76, 46.63], [-0.01, 2.76, 46.62], [-0.01, 2.76, 44.62], [2.0, 2.76, 44.62], [2.0, 2.76, 42.62], [-0.01, 2.76, 42.62], [-0.01, 2.76, 40.63], [2.0, 2.76, 40.63], [2.0, 2.76, 38.63], [-0.01, 2.76, 38.63], [-0.01, 2.75, 36.63], [2.0, 2.75, 36.64], [2.0, 2.75, 34.62], [-0.01, 2.75, 34.65], [-0.01, 2.76, 32.68], [2.0, 2.77, 32.62], [2.01, 0.82, 48.57], [-0.0, 0.82, 48.65], [-0.0, 0.82, 46.63], [2.0, 0.82, 46.62], [2.0, 0.82, 44.62], [-0.01, 0.82, 44.62], [-0.01, 0.82, 42.62], [2.0, 0.82, 42.62], [2.0, 0.82, 40.63], [-0.01, 0.82, 40.63], [-0.01, 0.82, 38.63], [2.0, 0.82, 38.63], [2.0, 0.82, 36.63], [-0.01, 0.82, 36.63], [-0.01, 0.82, 34.61], [2.0, 0.82, 34.62], [2.01, 0.83, 32.63], [-0.01, 0.82, 32.6]], "largest_force_eV_per_A": 0.075}, "run_times": ["structure search with the learned potential PET-MAD and D3 (222 atoms): 249 s on 16 vCPUs (AMD EPYC).", "r²SCAN+rVV10 potentials and edges of a bulk crystal in our DFT code, 2 runs (2 to 4 atoms): 4 to 8 s each on 16 vCPUs (AMD EPYC, Intel Xeon).", "HSE06 band edges of a bulk crystal in our DFT code, 2 runs (2 to 4 atoms): 4 to 13 s each on 16 vCPUs (AMD EPYC).", "r²SCAN+rVV10 relaxation of a slab in our DFT code, 3 runs (60 to 222 atoms): 60 to 522 s each on 16 vCPUs (AMD EPYC).", "r²SCAN+rVV10 single point of a slab in our DFT code, 3 runs (60 to 222 atoms): 85 to 561 s each on 16 vCPUs (AMD EPYC)."]}